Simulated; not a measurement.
{"series": "Local modes of Si_Hf–Si_Hf in polar orthorhombic HfO₂, by charge", "what_changes": "the charge", "about": "These values are gathered from the members' own records, and the series may have further members that aren't given here. A pair of members is compared in the methods that have both. The methods disagree on it if two put it in opposite orders, each by more than any stated margin, and it's otherwise too close to tell if one is within that margin. Signs are counted likewise. A percentage is null where the mean size is within the margin. Agreement between methods doesn't show that they're right.", "quantities": [{"quantity": "the harmonic wavenumber of the highest local vibrational mode of the defect's light atoms and their neighbours, in cm⁻¹", "methods_and_checks": ["Plane-wave PAW DFT in VASP, by finite displacements, in cells of 64 to 224 sites. Each method relaxes the defect itself, on one fixed lattice. A mode counts as local only outside the host's phonon bands, so a defect with none may still vibrate faster than one whose mode lies in a gap between them. Another method's value is for the mode that is highest in r²SCAN, though it may not be that method's own highest. It's r²SCAN's value times their ratio, which may be from a smaller cell or fewer k-points. A small v is a vacancy. For modes of heavier atoms, r²SCAN passed a check against 45 measured lines in semiconductors, with none in an oxide. It found no mode for one. Its harmonic values of the rest were 2.0% off on average and 9% at worst, and its changes between defects in one host were 8% off, with the right sign in 269 of the 270 that were over 3%. HSE06 was about 2% off, and PBEsol and RPBE 3 to 4% too low."], "members": [{"member": "-2", "note": "In r²SCAN it lies 22% above the host's phonon bands. The light atom with the largest share is Si (36%), which is nearest to O at 1.63 Å and O at 1.66 Å.", "r²SCAN": 963.0, "HSE06": 964.0, "PBEsol": 921.0, "RPBE": 943.0}, {"member": "0", "note": "In r²SCAN it lies 7% above the host's phonon bands. It's mostly a motion of the atoms about the light ones.", "r²SCAN": 838.0, "HSE06": 838.0, "PBEsol": 815.0, "RPBE": 832.0}], "agreement": {"margin": 10.0, "all methods": {"on_each_member's_sign": {"agree": 2, "disagree": 0}, "on_each_pair's_order": {"agree": 1, "disagree": 0}}, "HSE06 against r²SCAN": {"on_each_member's_sign": {"agree": 2, "disagree": 0}, "on_each_pair's_order": {"agree": 1, "disagree": 0}, "mean_difference": 0.5, "mean_absolute_difference_as_percent_of_the_mean_size": 0.1, "mean_absolute_difference_in_changes_between_members_as_percent_of_their_mean_size": 0.8}, "PBEsol against r²SCAN": {"on_each_member's_sign": {"agree": 2, "disagree": 0}, "on_each_pair's_order": {"agree": 1, "disagree": 0}, "mean_difference": -32.5, "mean_absolute_difference_as_percent_of_the_mean_size": 3.6, "mean_absolute_difference_in_changes_between_members_as_percent_of_their_mean_size": 15.2}, "RPBE against r²SCAN": {"on_each_member's_sign": {"agree": 2, "disagree": 0}, "on_each_pair's_order": {"agree": 1, "disagree": 0}, "mean_difference": -13.0, "mean_absolute_difference_as_percent_of_the_mean_size": 1.4, "mean_absolute_difference_in_changes_between_members_as_percent_of_their_mean_size": 11.2}}}]}